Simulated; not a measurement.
{"material": "Cmcm InI(010) on I-4 ZnAl₂Se₄(100)", "family": "junctions of semiconductors and insulators", "design": {"substrate": "ZnAl2Se4", "film": "InI", "fit": 1}, "method": "One abrupt interface between two stoichiometric slabs in vacuum, at 0 K, with the film strained to the substrate. Indices are on the axes of each space group's standard setting. Each crystal was relaxed beforehand in r²SCAN+rVV10 in VASP. The learned potential PET-MAD ranked its faces and endings, and with D3 chose the arrangement, and but for magnetic metals and some other magnets set the film's thinning and inner displacements and each slab's far face, which DFT holds as they are. r²SCAN+rVV10 in our DFT code (PAW, 480 eV, dipole correction) relaxed up to 6 Å on each side of the interface, and the same atoms of each slab alone, for up to three pairs of endings. The values are those of the pair with the highest work of separation less the cost of its two cuts, which is the potential's less what the bare slabs gain in DFT. Band edges are those of the unstrained bulk crystals in HSE06, plus any spin–orbit shift from r²SCAN in VASP, lined up by the atoms' potentials in each slab's middle, and followed to the interface along any field there.", "check_against_measurements": {"summary": "The valence offsets were compared with published measurements on 103 pairs, whatever face was measured, and the conduction offsets on 40, many of them derived from measured gaps. They were 0.91 and 0.93 eV off (root mean square). Half of the valence offsets were within 0.38 eV, but 19 missed by over 1 eV, and the worst by 3.9 eV. Sorted afterwards, those with a face that is said to be made neutral by a partly filled plane, or with a warning of a field, did no better than predicting no change, and those with a gap of over 6 eV were about 1.2 eV off. The work and the dipole are unchecked. About a fifth of the library was added after this comparison: most of its magnets, ordered alloys and semimetals, every crystal of over 24 atoms, and those with Pr, Nd or a noble gas.", "properties": {"valence offset": {"bar": "missed, with a mean error in a change of 0.92 eV, against a bar of 0.35 and 1.76 for predicting no change", "least_change_taken_as_resolved": "0.95 eV"}, "conduction offset": {"bar": "missed, with a mean error in a change of 0.70 eV, against a bar of 0.35 and 1.42 for predicting no change", "least_change_taken_as_resolved": "0.95 eV"}}}, "known_limit": "Our DFT code often warns that a k-mesh, which is shifted off Γ, lacks the crystal's symmetry. For 107 bulk crystals with that warning, the HSE06 gaps were within 0.1 eV of VASP's. Its effect on the slabs is untested.", "warnings": ["Nothing tests how far the two crystals would react in time, or whether this interface could be grown. Other faces, endings or oxygen contents can give very different values."], "caution": "Some of these results are doubtful; see the notes after them.", "substrate": {"formula": "ZnAl2Se4", "space_group": "I-4", "lattice_lengths_A": [5.543, 5.543, 10.852], "face": "(100)", "cells_in_the_ending": 1, "outer_planes_before_relaxing": "Se₂, ZnAl₂ at 1.5 Å, Se₄ at 2.8 Å (the cut goes through a plane of Se₄, and leaves it partly filled, with Se₂)", "on_the_relaxed_bare_face": "each element's outermost atom lies at a depth of 0.0 Å for Se, 1.3 Å for Al and 1.8 Å for Zn", "hse06_gap_eV": 3.23, "r2scan_rvv10_gap_without_spin_orbit_coupling_eV": 2.89, "spin_orbit_coupling_included": true, "bare_ionisation_energy_eV": 7.28, "bare_electron_affinity_eV": 4.05}, "film": {"formula": "InI", "space_group": "Cmcm", "lattice_lengths_A": [4.852, 12.628, 4.711], "face": "(010)", "cells_in_the_ending": 1, "outer_planes_before_relaxing": "In, I at 0.6 Å", "on_the_relaxed_bare_face": "each element's outermost atom lies at a depth of 0.0 Å for In and 0.5 Å for I", "note": "The lattice lengths are the unstrained crystal's, and the bare levels the strained film's.", "hse06_gap_eV": 1.42, "r2scan_rvv10_gap_without_spin_orbit_coupling_eV": 1.26, "spin_orbit_coupling_included": true, "bare_ionisation_energy_eV": 4.75, "bare_electron_affinity_eV": 3.33}, "fit": "5 cells of InI(010) on 2 of ZnAl₂Se₄(100), with [10-2] along [001], in 120.3 Å² and 178 atoms; the film is strained by +3.8% and +1.4% in the plane and −1.3% along its normal", "values": {"valence_offset_eV": 2.69, "conduction_offset_eV": 0.88, "work_of_separation_J_per_m2": 0.16, "shortest_distance_across_A": 3.47, "interface_dipole_eV": 0.16, "alignment": "staggered (type II), with the lower conduction edge in ZnAl₂Se₄ and the higher valence edge in InI"}, "standard_errors": {}, "definitions": {"valence_offset_eV": "The film's valence edge less the substrate's.", "conduction_offset_eV": "The film's conduction edge less the substrate's.", "work_of_separation_J_per_m2": "The energy to part the interface into two relaxed slabs, with the film still strained.", "shortest_distance_across_A": "The shortest distance between an atom of the substrate and one of the film.", "interface_dipole_eV": "How far joining raises the film's levels against the substrate's, from where a common vacuum level puts them."}, "search": ["the learned potential PET-MAD, with D3's dispersion, relaxed 32 placings, and has a work of separation of 0.22 J/m² for this one", "ZnAl₂Se₄ ends, before relaxing and in one cell of its face, in Se₂, ZnAl₂ at 1.5 Å, Se₄ at 2.8 Å (the cut goes through a plane of Se₄, and leaves it partly filled, with Se₂)", "InI ends, before relaxing and in one cell of its face, in In, I at 0.6 Å"], "other_endings": [], "bonding": "shortest distance across 3.47 Å (In–Se, the film's atom first); contacts within 1.17 times their covalent radii and 0.7 Å of both atoms' shortest: none", "structure": {"cell_A": [[0.0, 10.852, 0.0], [-11.086, 0.0, 0.0], [0.0, 0.0, 60.48]], "symbols": "Se Se Zn Al Al Se Se Se Se Zn Al Al Se Se Se Se Zn Al Al Se Se Se Se Zn Al Al Se Se Se Se Zn Al Al Se Se Se Se Zn Al Al Se Se Se Se Zn Al Al Se Se Se Se Zn Al Al Se Se Se Se Zn Al Al Se Se Se Se Zn Al Al Se Se Se Se Zn Al Al Se Se Se Se Zn Al Al Se Se Se Se Zn Al Al Se Se Se Se Zn Al Al Se Se In I I In In I I In In I I In In I I In In I I In In I I In In I I In In I I In In I I In In I I In In I I In In I I In In I I In In I I In In I I In In I I In In I I In In I I In In I I In In I I In", "substrate_atoms": 98, "positions_from_the_learned_potential_A": [[-4.08, 1.28, 7.76], [-1.43, 4.14, 7.87], [-5.19, 0.46, 9.59], [-5.91, 4.98, 9.69], [-2.8, 2.65, 9.1], [-1.41, 6.88, 10.65], [-4.09, 9.42, 10.7], [-4.13, 3.95, 10.76], [-1.45, 1.47, 10.8], [-2.78, 5.45, 12.15], [-2.76, 10.84, 12.12], [-5.53, 8.15, 12.13], [-4.17, 1.41, 13.45], [-1.31, 3.99, 13.5], [-1.46, 9.42, 13.53], [-4.14, 6.86, 13.59], [-5.54, 0.0, 14.9], [-0.0, 5.43, 14.9], [-2.77, 2.71, 14.9], [-1.4, 6.86, 16.21], [-4.08, 9.42, 16.27], [-4.23, 3.99, 16.3], [-1.37, 1.43, 16.36], [-2.77, 5.43, 17.67], [-2.77, 0.0, 17.67], [-5.54, 8.14, 17.67], [-4.17, 1.43, 18.98], [-1.31, 3.99, 19.04], [-1.46, 9.42, 19.08], [-4.14, 6.86, 19.13], [-5.54, 0.0, 20.44], [-5.54, 5.43, 20.44], [-2.77, 2.71, 20.44], [-1.4, 6.88, 21.75], [-4.09, 9.41, 21.81], [-4.23, 4.01, 21.86], [-1.36, 1.42, 21.91], [-2.77, 5.48, 23.17], [-2.77, 10.83, 23.2], [-5.55, 8.16, 23.21], [-4.09, 1.48, 24.53], [-1.43, 3.96, 24.57], [-1.48, 9.4, 24.66], [-4.13, 6.91, 24.71], [-5.87, 0.43, 25.69], [-5.18, 5.01, 25.62], [-2.75, 2.67, 26.2], [-4.09, 4.18, 27.45], [-1.55, 1.22, 27.56], [-9.62, 1.28, 7.76], [-6.97, 4.14, 7.87], [-10.74, 0.46, 9.59], [-0.37, 4.98, 9.69], [-8.35, 2.65, 9.1], [-6.95, 6.88, 10.65], [-9.63, 9.42, 10.7], [-9.67, 3.95, 10.76], [-6.99, 1.47, 10.8], [-8.33, 5.45, 12.15], [-8.3, 10.84, 12.12], [-11.08, 8.15, 12.13], [-9.71, 1.41, 13.45], [-6.85, 3.99, 13.5], [-7.0, 9.42, 13.53], [-9.68, 6.86, 13.59], [0.0, 0.0, 14.9], [-5.54, 5.43, 14.9], [-8.31, 2.71, 14.9], [-6.95, 6.86, 16.21], [-9.63, 9.42, 16.27], [-9.77, 3.99, 16.3], [-6.91, 1.43, 16.36], [-8.31, 5.43, 17.67], [-8.31, 0.0, 17.67], [0.0, 8.14, 17.67], [-9.72, 1.43, 18.98], [-6.85, 3.99, 19.04], [-7.0, 9.42, 19.08], [-9.68, 6.86, 19.13], [0.0, 0.0, 20.44], [0.0, 5.43, 20.44], [-8.31, 2.71, 20.44], [-6.94, 6.89, 21.74], [-9.64, 9.4, 21.81], [-9.77, 4.01, 21.86], [-6.92, 1.41, 21.92], [-8.31, 5.49, 23.16], [-8.33, 10.81, 23.2], [-0.01, 8.15, 23.22], [-9.65, 1.44, 24.55], [-6.97, 3.98, 24.56], [-7.01, 9.4, 24.65], [-9.67, 6.89, 24.73], [-0.36, 0.42, 25.74], [-10.71, 4.97, 25.62], [-8.27, 2.64, 26.18], [-9.66, 4.09, 27.44], [-6.98, 1.28, 27.54], [-7.5, 6.25, 52.72], [-8.62, 3.01, 52.22], [-0.85, 4.08, 49.53], [-8.6, 2.99, 49.04], [-9.73, 5.16, 46.5], [-6.4, 4.08, 45.97], [-9.73, 5.16, 43.32], [-10.84, 1.91, 42.79], [-7.51, 6.25, 40.26], [-8.62, 3.0, 39.73], [-0.86, 4.08, 37.08], [-8.62, 2.99, 36.56], [-9.71, 5.16, 34.06], [-6.4, 4.08, 33.55], [-9.73, 5.24, 30.99], [-10.8, 1.98, 30.28], [-3.07, 8.42, 52.72], [-4.18, 5.18, 52.22], [-7.5, 6.25, 49.53], [-4.17, 5.16, 49.04], [-5.29, 7.33, 46.5], [-1.97, 6.25, 45.97], [-5.29, 7.33, 43.32], [-6.4, 4.08, 42.79], [-3.07, 8.42, 40.26], [-4.19, 5.17, 39.73], [-7.51, 6.25, 37.08], [-4.19, 5.16, 36.56], [-5.29, 7.33, 33.92], [-1.99, 6.27, 33.51], [-5.33, 7.31, 30.76], [-6.48, 3.9, 30.16], [-9.72, 10.59, 52.72], [-10.83, 7.35, 52.22], [-3.07, 8.42, 49.53], [-10.82, 7.33, 49.04], [-0.86, 9.5, 46.5], [-8.62, 8.42, 45.97], [-0.86, 9.5, 43.32], [-1.97, 6.25, 42.79], [-9.73, 10.59, 40.26], [-10.84, 7.34, 39.73], [-3.07, 8.42, 37.08], [-10.84, 7.33, 36.56], [-0.88, 9.54, 33.94], [-8.62, 8.43, 33.56], [-0.84, 9.6, 30.8], [-1.98, 6.24, 30.24], [-5.28, 1.91, 52.72], [-6.4, 9.52, 52.22], [-9.72, 10.59, 49.53], [-6.38, 9.5, 49.04], [-7.51, 0.82, 46.5], [-4.19, 10.59, 45.97], [-7.51, 0.82, 43.32], [-8.62, 8.42, 42.79], [-5.29, 1.91, 40.26], [-6.4, 9.51, 39.73], [-9.73, 10.59, 37.08], [-6.4, 9.51, 36.56], [-7.51, 0.85, 34.13], [-4.17, 10.6, 33.49], [-7.55, 0.78, 31.09], [-8.57, 8.46, 30.34], [-0.85, 4.08, 52.72], [-1.97, 0.84, 52.22], [-5.29, 1.91, 49.53], [-1.95, 0.82, 49.04], [-3.07, 2.99, 46.5], [-10.84, 1.91, 45.97], [-3.07, 2.99, 43.32], [-4.19, 10.59, 42.79], [-0.86, 4.08, 40.26], [-1.97, 0.83, 39.73], [-5.29, 1.91, 37.08], [-1.97, 0.82, 36.56], [-3.08, 2.98, 34.03], [-10.84, 1.93, 33.62], [-3.01, 2.98, 30.91], [-4.11, 10.65, 30.12]], "relaxed_positions_A": [[-4.08, 1.28, 7.76], [-1.43, 4.14, 7.87], [-5.19, 0.46, 9.59], [-5.91, 4.98, 9.69], [-2.8, 2.65, 9.1], [-1.41, 6.88, 10.65], [-4.09, 9.42, 10.7], [-4.13, 3.95, 10.76], [-1.45, 1.47, 10.8], [-2.78, 5.45, 12.15], [-2.76, 10.84, 12.12], [-5.53, 8.15, 12.13], [-4.17, 1.41, 13.45], [-1.31, 3.99, 13.5], [-1.46, 9.42, 13.53], [-4.14, 6.86, 13.59], [-5.54, 0.0, 14.9], [0.0, 5.43, 14.9], [-2.77, 2.71, 14.9], [-1.4, 6.86, 16.21], [-4.08, 9.42, 16.27], [-4.23, 3.99, 16.3], [-1.37, 1.43, 16.36], [-2.77, 5.43, 17.67], [-2.77, 0.0, 17.67], [-5.54, 8.14, 17.67], [-4.17, 1.43, 18.98], [-1.31, 3.99, 19.04], [-1.46, 9.42, 19.08], [-4.14, 6.86, 19.13], [-5.54, 0.0, 20.44], [-5.54, 5.43, 20.44], [-2.77, 2.71, 20.44], [-1.4, 6.88, 21.74], [-4.09, 9.41, 21.8], [-4.23, 4.01, 21.85], [-1.37, 1.42, 21.9], [-2.76, 5.48, 23.18], [-2.78, 10.83, 23.21], [-5.56, 8.16, 23.21], [-4.09, 1.49, 24.5], [-1.43, 3.96, 24.57], [-1.47, 9.41, 24.65], [-4.14, 6.9, 24.7], [-5.87, 0.46, 25.69], [-5.19, 4.99, 25.63], [-2.76, 2.66, 26.22], [-4.12, 4.15, 27.45], [-1.53, 1.23, 27.56], [-9.62, 1.28, 7.76], [-6.97, 4.14, 7.87], [-10.74, 0.46, 9.59], [-0.37, 4.98, 9.69], [-8.35, 2.65, 9.1], [-6.95, 6.88, 10.65], [-9.63, 9.42, 10.7], [-9.67, 3.95, 10.76], [-6.99, 1.47, 10.8], [-8.33, 5.45, 12.15], [-8.3, 10.84, 12.12], [-11.08, 8.15, 12.13], [-9.71, 1.41, 13.45], [-6.85, 3.99, 13.5], [-7.0, 9.42, 13.53], [-9.68, 6.86, 13.59], [0.0, 0.0, 14.9], [-5.54, 5.43, 14.9], [-8.31, 2.71, 14.9], [-6.95, 6.86, 16.21], [-9.63, 9.42, 16.27], [-9.77, 3.99, 16.3], [-6.91, 1.43, 16.36], [-8.31, 5.43, 17.67], [-8.31, 0.0, 17.67], [0.0, 8.14, 17.67], [-9.72, 1.43, 18.98], [-6.85, 3.99, 19.04], [-7.0, 9.42, 19.08], [-9.68, 6.86, 19.13], [0.0, 0.0, 20.44], [0.0, 5.43, 20.44], [-8.31, 2.71, 20.44], [-6.94, 6.89, 21.73], [-9.64, 9.4, 21.8], [-9.77, 4.01, 21.85], [-6.92, 1.41, 21.9], [-8.3, 5.5, 23.17], [-8.34, 10.82, 23.21], [-0.02, 8.15, 23.22], [-9.64, 1.47, 24.52], [-6.97, 3.98, 24.54], [-7.01, 9.41, 24.64], [-9.69, 6.89, 24.71], [-0.34, 0.45, 25.74], [-10.72, 4.97, 25.63], [-8.27, 2.64, 26.19], [-9.65, 4.1, 27.44], [-6.99, 1.28, 27.53], [-7.49, 6.26, 52.74], [-8.61, 3.01, 52.24], [-0.84, 4.09, 49.55], [-8.59, 3.0, 49.06], [-9.72, 5.17, 46.52], [-6.39, 4.09, 45.99], [-9.72, 5.17, 43.34], [-10.83, 1.92, 42.81], [-7.5, 6.26, 40.28], [-8.61, 3.0, 39.75], [-0.85, 4.09, 37.1], [-8.61, 3.0, 36.58], [-9.71, 5.18, 34.1], [-6.39, 4.08, 33.54], [-9.71, 5.26, 30.97], [-10.76, 1.96, 30.4], [-3.06, 8.43, 52.74], [-4.17, 5.18, 52.24], [-7.49, 6.26, 49.55], [-4.16, 5.17, 49.06], [-5.28, 7.34, 46.52], [-1.96, 6.26, 45.99], [-5.28, 7.34, 43.34], [-6.39, 4.09, 42.81], [-3.06, 8.43, 40.28], [-4.18, 5.17, 39.75], [-7.5, 6.26, 37.1], [-4.18, 5.17, 36.58], [-5.28, 7.34, 33.94], [-1.98, 6.26, 33.47], [-5.29, 7.29, 30.71], [-6.47, 3.98, 30.36], [-9.71, 10.6, 52.74], [-10.83, 7.36, 52.24], [-3.06, 8.43, 49.55], [-10.81, 7.34, 49.06], [-0.85, 9.51, 46.52], [-8.61, 8.43, 45.99], [-0.85, 9.51, 43.34], [-1.96, 6.26, 42.81], [-9.72, 10.6, 40.28], [-10.83, 7.34, 39.75], [-3.07, 8.43, 37.1], [-10.83, 7.34, 36.58], [-0.86, 9.53, 33.97], [-8.6, 8.43, 33.52], [-0.82, 9.54, 30.77], [-1.97, 6.23, 30.32], [-5.27, 1.92, 52.74], [-6.39, 9.53, 52.24], [-9.71, 10.6, 49.55], [-6.37, 9.51, 49.06], [-7.5, 0.83, 46.52], [-4.18, 10.6, 45.99], [-7.5, 0.83, 43.34], [-8.61, 8.43, 42.81], [-5.28, 1.92, 40.28], [-6.39, 9.51, 39.75], [-9.72, 10.6, 37.1], [-6.39, 9.51, 36.58], [-7.51, 0.83, 34.16], [-4.15, 10.58, 33.47], [-7.51, 0.78, 31.07], [-8.57, 8.46, 30.39], [-0.84, 4.09, 52.74], [-1.96, 0.84, 52.24], [-5.28, 1.92, 49.55], [-1.94, 0.83, 49.06], [-3.06, 3.0, 46.52], [-10.83, 1.92, 45.99], [-3.07, 3.0, 43.34], [-4.18, 10.6, 42.81], [-0.85, 4.09, 40.28], [-1.96, 0.83, 39.75], [-5.28, 1.92, 37.1], [-1.96, 0.83, 36.58], [-3.06, 2.99, 34.05], [-10.84, 1.93, 33.6], [-3.03, 2.99, 30.88], [-4.13, 10.64, 30.27]], "largest_force_eV_per_A": 0.069}, "notes_on_the_results": {"warnings": ["ZnAl₂Se₄'s bare levels, and so the dipole, are those of its partly filled plane, and may be far from a real surface's. So may the line-up, where the crystals hardly bond."]}, "run_times": ["structure search with the learned potential PET-MAD and D3 (178 atoms): 214 s on 16 vCPUs (Intel Xeon).", "r²SCAN+rVV10 potentials and edges of a bulk crystal in our DFT code, 2 runs (4 to 7 atoms): 4 to 7 s each on 16 vCPUs (AMD EPYC).", "HSE06 band edges of a bulk crystal in our DFT code, 2 runs (4 to 7 atoms): 8 to 12 s each on 16 vCPUs (AMD EPYC).", "r²SCAN+rVV10 relaxation of a slab in our DFT code, 3 runs (80 to 178 atoms): 78 to 1,635 s each on 16 vCPUs (Intel Xeon).", "r²SCAN+rVV10 single point of a slab in our DFT code, 3 runs (80 to 178 atoms): 23 to 303 s each on 16 vCPUs (AMD EPYC, Intel Xeon)."]}